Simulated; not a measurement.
{"film": "amorphous In–Ga–Zn oxide (In:Ga:Zn = 2:1:1)", "defect": "one H in an oxygen vacancy", "series": "Single H atoms in oxygen vacancies in amorphous In–Ga–Zn oxide (In:Ga:Zn = 2:1:1), from site to site", "method": "Plane-wave PAW DFT in our DFT code, at the one k-point (¼, ¼, ¼) and at the film's own fixed lattice. r²SCAN found the structures, with the middle of a smooth cutoff at 330 eV in the searches and then at 540 eV. HSE06, DD-PBE0 and HISS are single points at those structures, at 510 eV. DD-PBE0 has 1/ε∞ = 0.267 of exact exchange, by the film's calculated ε∞, and HISS is a double range-separated hybrid. An even number of electrons was relaxed without spin, and then tested for a lower magnetic state in r²SCAN, but in the hybrids only at saddles with a narrow gap. \"HSE06, relaxed\" is no single point, but has each structure converged again in HSE06. At each charge DFT relaxed starting structures about the site, and for a full shell that stayed there a learned potential proposed more. The lowest form at the site was taken, which needn't be the lowest in the cell. Where hops were searched, it then settled, step by step, into any lower minimum that it reaches with its electrons kept, either over less than 0.2 eV or, if that minimum is no hop away, by a way no higher than its lowest hop. Values are for the settled form unless they say otherwise. Only forms with the H on metal were searched, and a hydroxyl beside trapped electrons may lie lower. Further electrons count as the defect's if a metal within 4.2 Å of the H has a good share of them, so their trap may be a new bond beside it. Some starts at −1 moved metals or an O by 1 to 3 Å to make room for one, and how fast such a form arises is unknown. The learned potential followed up only the first round of those starts, and only where that gave a new or lower form. A hop moves an O or H by over 1.5 Å to another site, or changes what an H is bonded to. It keeps any trapped electrons at every minimum and saddle on its way, and in r²SCAN has a barrier back of at least 0.15 eV. Its barrier is r²SCAN's highest saddle over the start, with no zero-point energy or correction for images. Where it has several, those within 0.1 eV of that one were tested too, and some lower ones, as where its prefactor is large. Its rate adds the waiting time over any of them that lengthens the wait by a quarter or more in some method. An untested one may still be the slowest. A rate is along that one way, and counts no time in any minimum but the start. A hop's end may fall further. A single hop may be undone, so these aren't the activation energies of diffusion. Climbing-image nudged elastic bands (NEBs) ran towards the likeliest neighbouring minima. A saddle was sought at each hump, and any that converged was relaxed down both sides, until saddles, or NEBs with no hump, joined the two ends, or a few rounds had run. The lowest hops found are given, with each sort of end in turn. Rates are from harmonic transition-state theory with quantum modes and no thermal expansion, times Skodje and Truhlar's tunnelling factor for a parabolic barrier. A prefactor is one saddle's rate divided by exp(−barrier/kT), so it includes the zero-point energy, which the barrier leaves out. Every method's rate has r²SCAN's prefactor, in which any other mode within 15 cm⁻¹ of zero counts as 15. The modes are the whole cell's, at the lower cutoff. Structures and charges are r²SCAN's. In, Ga and Zn count as bonded to O within 2.65, 2.35 and 2.5 Å, and to H within 2.45, 2.2 and 2.25. A bond to O is broken or made if it passes that by 0.15 Å on both sides. Coordinates are in Å from the O, the vacant site, the H or the middle of two H.", "film's_making": "The film is modelled by 8 cubic, periodic and stoichiometric cells of 171 atoms, with no surface and no hydrogen of their own. A learned potential cooled each from a melt, at 10 K/ps from 1,900 to 700 K, at no pressure. r²SCAN relaxed the cells to zero pressure, though a cube keeps a shear stress of about 1 GPa, and aged them: it put a vacancy (neutral, and +2) or a proton at each O, or a hydride beside each metal atom, relaxed, undid that and relaxed again, and kept any form that was over 0.04 eV lower with no O–O or metal–metal bond. A wider search can still find lower ones. A sputtered or ALD film isn't made so, and its structure may differ.", "known_errors": "At 34 sites r²SCAN's search was repeated with twice the effort and another seed. Of their 50 lowest barriers, 37 stayed within 0.05 eV. The rest moved by a median of 24%, and three several-fold, mostly as the defect began in another form. At the full cutoff and with opposite finite differences, 12 hops' r²SCAN prefactors moved by 0.08 of a decade (root mean square; 20%), but the harmonic approximation itself wasn't tested. Converged again in cells eight times as large, in r²SCAN at the lower cutoff, 61 barriers moved by 0.10 eV (root mean square; 12% of their mean), and most where the defect rearranges the film widely. Nine more had saddles whose filled level lay over r²SCAN's conduction edge or within 0.3 eV of it, and at least four of those ionised. Even with their electrons kept at the defect, the nine fell by 25% on average (17% in HSE06 at those structures), and two by over 75%. At the same structures, 31 r²SCAN barriers differed in VASP by 0.05 eV (root mean square; 6%). Against the RPA at the same structures, 36 barriers of defects with H were on average 12% lower in r²SCAN, and 7 to 8% in HSE06 and DD-PBE0, while HISS's scattered by 12%. For 24 of bare vacancies, the root mean square difference was 5% in HSE06 and DD-PBE0, 10% in r²SCAN and 14% in HISS.", "lab_check": "We found no measured barrier or rate that is known to be this defect's, so these values are unchecked. Models of films' anneals and transistors' drift that were built on like calculations have missed their tests against measurements.", "cell": {"atoms": "In36 Ga18 Zn18 O99", "side_Å": 12.94, "film's_density_g/cm³": 6.1}, "site": "cell 8, site 152 (In3Zn), an O that was chosen at random, apart from its cell's others", "charges": [{"charge": "+1", "start": {"vacant_O_site_in_the_perfect_film": {"its_metals_(and_how_many_O_each_has)": "Zn at 1.98 Å (5 O), In at 2.07 Å (6 O), In at 2.15 Å (7 O), In at 2.28 Å (6 O)", "Bader_charge_e": -1.29, "electron's_potential_energy_over_the_mean_at_O_eV": 0.33}, "hydrogen_is": "H on metal", "hydrogen": [{"nearest_O_Å": 2.451, "its_metals": "In at 1.92 Å (5 O), Zn at 1.92 Å (4 O)", "Bader_charge_e": -0.5}]}, "search": "36 relaxations at neighbouring places, 30 NEBs and 40 saddles", "ionising": "It can give electrons to the conduction band, as it becomes a hydroxyl. In r²SCAN the lowest such way found has its top 1.42 eV over the start. That is only an upper bound, and has no rate, since the band lies well over its true edge at this k-point.", "hops": [{"hop": "from H on metal to a hydroxyl", "saddles_on_the_way": 2, "H_moves_Å": [2.47], "film's_change": {"furthest_move": "O by 1.24 Å", "move_over_0.5_Å": "1 O, 1 Ga and 1 Zn", "bonds_broken": "1 In–O, 1 Ga–O and 1 Zn–O", "bonds_made": "1 In–O, 2 Ga–O and 2 Zn–O"}, "saddle": {"its_unstable_mode_moves_most": "H", "hydrogen": [{"nearest_O_Å": 1.517, "its_metals": "Zn at 2.08 Å (4 O), In at 2.12 Å (5 O)", "Bader_charge_e": -0.13}], "atoms_within_3.5_Å_of_the_moving_H_xyz": "H 0.00 0.00 0.00; O -1.00 -1.09 0.32; Zn -0.80 1.68 -0.93; In 2.06 -0.34 -0.35; Ga 0.06 -2.18 1.32; O 1.11 -1.73 -1.75; O -1.17 0.51 -2.54; In 1.03 1.96 1.89; O 1.87 -2.00 1.03; O -1.07 1.36 2.38; Ga -0.27 -1.09 -2.80; O 0.24 3.03 0.22; O 2.84 0.60 1.53; In -3.19 -1.23 0.30", "imaginary_wavenumber_cm⁻¹": 1278}, "end": {"hydrogen_is": "a hydroxyl", "hydrogen": [{"nearest_O_Å": 0.972, "next_O_Å": 1.97, "between_those_O_Å": 2.86, "nearest_O's_metals": "Ga at 1.86 Å (4 O), In at 2.28 Å (6 O)", "Bader_charge_e": 0.58}], "trapped_electrons": {"of_the_highest_filled_level": "In with 4 O has 23% (and gains 0.81 e), In with 5 O has 10% (and gains 0.32 e)", "closest_of_those_metals": "In–In at 2.90 Å, against 3.18 in the perfect film"}}, "end_over_the_start_eV": {"r²SCAN": -0.94, "HSE06": -1.03, "DD-PBE0": -1.01, "HISS": -0.89, "HSE06, relaxed": -1.02}, "barrier_eV": {"r²SCAN": 0.98, "HSE06": 1.05, "DD-PBE0": 1.09, "HISS": 1.31, "HSE06, relaxed": 1.05}, "barrier's_range_across_methods": {"eV": 0.33, "percent_of_their_mean": 30}, "repeats": [{"method": "Exact exchange with RPA correlation in our DFT code, on r²SCAN's orbitals, with a screening cutoff of 200 eV and at the same k-point and structures. The program warns of so coarse a mesh, but in one InGaZnO₄ cell a 2×2×2 one moved a level and two barriers by under 0.01 eV (about 1% of a barrier).", "barrier_eV": 1.17}], "zero-point_change_eV": -0.08, "rates": {"100 °C": {"prefactor_THz": 830.0, "log10_of_the_rate_per_second": {"r²SCAN": 1.6, "HSE06": 0.7, "DD-PBE0": 0.2, "HISS": -2.8, "HSE06, relaxed": 0.7}, "range_in_decades": 4.5, "H's_rate_over_D's": 3.9}, "250 °C": {"prefactor_THz": 260.0, "log10_of_the_rate_per_second": {"r²SCAN": 4.9, "HSE06": 4.3, "DD-PBE0": 3.9, "HISS": 1.8, "HSE06, relaxed": 4.3}, "range_in_decades": 3.2, "H's_rate_over_D's": 2.2}, "400 °C": {"prefactor_THz": 170.0, "log10_of_the_rate_per_second": {"r²SCAN": 6.9, "HSE06": 6.4, "DD-PBE0": 6.1, "HISS": 4.4, "HSE06, relaxed": 6.4}, "range_in_decades": 2.5, "H's_rate_over_D's": 1.8}}}, {"hop": "from H on metal to a hydroxyl", "saddles_on_the_way": 2, "H_moves_Å": [3.6], "film's_change": {"furthest_move": "O by 1.05 Å", "move_over_0.5_Å": "1 O", "bonds_broken": "1 In–O", "bonds_made": "1 Zn–O"}, "saddle": {"its_unstable_mode_moves_most": "H", "hydrogen": [{"nearest_O_Å": 1.513, "its_metals": "In at 1.87 Å (4 O), In at 2.03 Å (5 O)", "Bader_charge_e": -0.1}], "atoms_within_3.5_Å_of_the_moving_H_xyz": "H 0.00 0.00 0.00; O 1.22 0.84 -0.31; In -0.58 -1.37 1.13; In -0.61 1.86 0.53; In 2.48 -0.94 -0.14; O 1.18 -1.46 -1.96; O 1.09 -2.57 0.51; O -2.11 1.74 -0.91; O 0.15 -0.34 2.98; Zn 1.55 1.31 -2.23; Zn -0.08 -2.87 -1.20; Zn -2.25 0.30 -2.13; O -0.17 0.87 -3.06; O -1.77 -2.72 -0.11; O 0.18 2.13 2.58; Ga 1.68 0.94 2.86", "imaginary_wavenumber_cm⁻¹": 1042}, "end": {"hydrogen_is": "a hydroxyl", "hydrogen": [{"nearest_O_Å": 0.977, "next_O_Å": 1.86, "between_those_O_Å": 2.61, "nearest_O's_metals": "Zn at 2.14 Å (5 O), In at 2.22 Å (6 O), In at 2.33 Å (5 O)", "Bader_charge_e": 0.58}], "trapped_electrons": {"of_the_highest_filled_level": "In with 4 O has 22% (and gains 0.80 e), In with 5 O has 10% (and gains 0.31 e)", "closest_of_those_metals": "In–In at 2.95 Å, against 3.18 in the perfect film"}}, "end_over_the_start_eV": {"r²SCAN": -0.37, "HSE06": -0.46, "DD-PBE0": -0.44, "HISS": -0.31, "HSE06, relaxed": -0.46}, "barrier_eV": {"r²SCAN": 1.11, "HSE06": 1.22, "DD-PBE0": 1.26, "HISS": 1.52, "HSE06, relaxed": 1.22}, "barrier's_range_across_methods": {"eV": 0.41, "percent_of_their_mean": 32}, "zero-point_change_eV": -0.08, "rates": {"100 °C": {"prefactor_THz": 390.0, "log10_of_the_rate_per_second": {"r²SCAN": -0.4, "HSE06": -1.9, "DD-PBE0": -2.4, "HISS": -5.9, "HSE06, relaxed": -1.9}, "range_in_decades": 5.5, "H's_rate_over_D's": 2.2}, "250 °C": {"prefactor_THz": 190.0, "log10_of_the_rate_per_second": {"r²SCAN": 3.5, "HSE06": 2.5, "DD-PBE0": 2.1, "HISS": -0.4, "HSE06, relaxed": 2.5}, "range_in_decades": 3.9, "H's_rate_over_D's": 1.7}, "400 °C": {"prefactor_THz": 140.0, "log10_of_the_rate_per_second": {"r²SCAN": 5.8, "HSE06": 5.0, "DD-PBE0": 4.7, "HISS": 2.8, "HSE06, relaxed": 5.0}, "range_in_decades": 3.0, "H's_rate_over_D's": 1.6}}}, {"hop": "from H on metal to a hydroxyl", "saddles_on_the_way": 2, "H_moves_Å": [1.46], "film's_change": {"furthest_move": "O by 2.29 Å", "move_over_0.5_Å": "2 O and 1 In", "bonds_broken": "3 In–O and 2 Zn–O", "bonds_made": "1 In–O, 1 Ga–O and 1 Zn–O"}, "saddle": {"its_unstable_mode_moves_most": "O", "hydrogen": [{"nearest_O_Å": 1.393, "next_O_Å": 2.73, "between_those_O_Å": 2.56, "nearest_O's_metals": "Zn at 1.91 Å (4 O), In at 2.05 Å (6 O), In at 2.17 Å (5 O)", "its_metals": "In at 1.86 Å (4 O), In at 2.15 Å (5 O)", "Bader_charge_e": -0.02}], "moving_O's_metals": "Zn at 1.91 Å (4 O), In at 2.05 Å (6 O), In at 2.17 Å (5 O)", "atoms_within_3.5_Å_of_the_moving_O_xyz": "O 0.00 0.00 0.00; H 0.56 -1.20 -0.43; Zn -1.45 -0.39 -1.18; In 0.71 -0.26 1.90; In 1.75 0.41 -1.22; O 0.10 0.51 -2.51; O 2.44 0.83 0.93; O -1.50 -0.86 2.39; O -2.96 0.42 -0.40; O -0.10 1.51 2.65; In 1.71 -2.66 -0.44; In -1.10 2.71 1.28; O 2.51 -1.63 1.46; O -1.64 -1.76 -2.54", "imaginary_wavenumber_cm⁻¹": 940}, "end": {"hydrogen_is": "a hydroxyl", "hydrogen": [{"nearest_O_Å": 0.985, "next_O_Å": 1.82, "between_those_O_Å": 2.65, "nearest_O's_metals": "Zn at 1.99 Å (4 O), In at 2.14 Å (6 O), In at 2.35 Å (5 O)", "Bader_charge_e": 0.6}], "trapped_electrons": {"of_the_highest_filled_level": "In with 4 O has 18% (and gains 0.58 e), In with 5 O has 16% (and gains 0.51 e)", "closest_of_those_metals": "In–In at 2.79 Å, against 3.18 in the perfect film"}}, "end_over_the_start_eV": {"r²SCAN": -0.42, "HSE06": -0.48, "DD-PBE0": -0.45, "HISS": -0.27}, "barrier_eV": {"r²SCAN": 1.21, "HSE06": 1.23, "DD-PBE0": 1.26, "HISS": 1.44, "HSE06, relaxed": 1.23}, "barrier's_range_across_methods": {"eV": 0.23, "percent_of_their_mean": 18}, "zero-point_change_eV": -0.05, "rates": {"100 °C": {"prefactor_THz": 160.0, "log10_of_the_rate_per_second": {"r²SCAN": -2.2, "HSE06": -2.4, "DD-PBE0": -2.9, "HISS": -5.2, "HSE06, relaxed": -2.4}, "range_in_decades": 3.1, "H's_rate_over_D's": 2.1}, "250 °C": {"prefactor_THz": 95.0, "log10_of_the_rate_per_second": {"r²SCAN": 2.3, "HSE06": 2.1, "DD-PBE0": 1.8, "HISS": 0.1, "HSE06, relaxed": 2.1}, "range_in_decades": 2.2, "H's_rate_over_D's": 1.6}, "400 °C": {"prefactor_THz": 77.0, "log10_of_the_rate_per_second": {"r²SCAN": 4.8, "HSE06": 4.7, "DD-PBE0": 4.4, "HISS": 3.1, "HSE06, relaxed": 4.7}, "range_in_decades": 1.7, "H's_rate_over_D's": 1.5}}, "notes": ["At the end, relaxing in HSE06 led to another structure, with a move of 1.1 Å, so that has no value."]}]}], "note_on_the_runs": "A run of rough relaxations has up to four, with the time of all and the steps of the longest.", "run_times": ["rough r²SCAN relaxations of a search, in our DFT code, 9 runs (171 atoms): 438 to 713 s each on 8 vCPUs (AMD EPYC, Intel Xeon).", "rough r²SCAN bands, with their saddles and descents, in our DFT code, 30 runs (171 atoms): 244 to 2,688 s each on 8 vCPUs (AMD EPYC).", "r²SCAN saddle search and single point, in our DFT code, 4 runs (171 atoms): 262 to 320 s each on 8 vCPUs (AMD EPYC, Intel Xeon).", "single points in HSE06, DD-PBE0, HISS, with the search for lower states, in our DFT code, 5 runs (171 atoms): 40 to 124 s each on one H200.", "HSE06 saddle search and single point, in our DFT code, 3 runs (171 atoms): 27 to 37 s each on one H200.", "r²SCAN relaxation and single point, in our DFT code, 3 runs (171 atoms): 244 to 309 s each on 8 vCPUs (AMD EPYC).", "HSE06 relaxation and single point, in our DFT code, 3 runs (171 atoms): 23 to 30 s each on one H200.", "the whole cell's rough r²SCAN force constants, by finite differences, in our DFT code, 4 runs (171 atoms): 194 to 252 s each on one H200.", "single points in HSE06, DD-PBE0, HISS, with the search for lower states, in our DFT code (171 atoms): 48 s on one H100.", "single point with r²SCAN, then the RPA, in our DFT code, 2 runs (171 atoms): 92 to 97 s each on one H200."]}